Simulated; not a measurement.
{"series": "Adsorption of single atoms on fluorinated wurtzite ZnO(10-10), with 11.9 F per nm²", "what_changes": "the element", "about": "These values are gathered from the members' own records, and the series may have further members that aren't given here. A pair of members is compared in the methods that have both. The methods disagree on it if two put it in opposite orders, each by more than any stated margin, and it's otherwise too close to tell if one is within that margin. Signs are counted likewise. A percentage is null where the mean size is within the margin. Agreement between methods doesn't show that they're right.", "quantities": [{"quantity": "adsorption energy, in eV", "methods_and_checks": ["Plane-wave PAW DFT, with one adsorbate in a periodic slab's cell. A learned potential proposed the poses, r²SCAN+rVV10 relaxed the best, and the other functionals took its lowest structure, which they relaxed again on metals and left as it was elsewhere, so another form may be lower in them. Each value is for the lowest structure found in which the adsorbate stays whole, counted from the clean slab and the free adsorbate, and is negative for binding. A member that reacted in every start, or in effect in its lowest structure, is missing. Reactions weren't searched for and no barrier was calculated, so a member with no remark on a lower product may be only metastable too. Members can also differ in their cell, as each one's coverage shows, and unlike surfaces in their slab's thickness and in how fully they're ended."], "members": [{"member": "H", "note": "0.7 per nm²; H bonded to the surface's O at 0.97 Å, with 1 Zn–O bond of the slab opened, reaching below the outermost atoms; counted from a metastable form of the clean slab; on a denser k-mesh than usual; this state may have a partly filled band, so its energy may depend more than usual on the coverage; its class is unchecked against measurements; its own record has a doubt", "r²SCAN+rVV10": -2.63, "rev-vdW-DF2": -2.91, "RPBE-D3": -2.74}, {"member": "N", "note": "0.7 per nm²; N bonded to the surface's O at 1.36 Å, with 2 Zn–O bonds of the slab opened, reaching below the outermost atoms; counted from a metastable form of the clean slab; its class is unchecked against measurements", "r²SCAN+rVV10": -1.66, "rev-vdW-DF2": -2.04, "RPBE-D3": -1.84, "HSE06-D3": -1.63, "ωB97M-V": -1.54}, {"member": "O", "note": "0.7 per nm²; O bonded to the surface's Zn at 1.98 Å, with 2 Zn–O bonds of the slab opened, reaching below the outermost atoms; counted from a metastable form of the clean slab; its class is unchecked against measurements", "r²SCAN+rVV10": -2.1, "rev-vdW-DF2": -2.33, "RPBE-D3": -1.94, "HSE06-D3": -1.85, "ωB97M-V": -2.0}, {"member": "F", "note": "0.7 per nm²; F bonded to the surface's Zn at 2.03 Å, with 1 Zn–O bond of the slab opened, reaching below the outermost atoms; counted from a metastable form of the clean slab; its class is unchecked against measurements; its own record has a doubt", "r²SCAN+rVV10": -2.5, "rev-vdW-DF2": -2.54, "RPBE-D3": -2.08, "HSE06-D3": -1.33}, {"member": "Cl", "note": "0.7 per nm²; Cl bonded to the surface's Zn at 2.24 Å, with 2 Zn–F bonds of the slab opened; counted from a metastable form of the clean slab; its class is unchecked against measurements; its own record has a doubt", "r²SCAN+rVV10": -1.52, "rev-vdW-DF2": -1.31, "RPBE-D3": -0.99, "HSE06-D3": -0.46}], "agreement": {"margin": 0.05, "all methods": {"on_each_member's_sign": {"agree": 5, "disagree": 0}, "on_each_pair's_order": {"agree": 8, "disagree": 2}}, "rev-vdW-DF2 against r²SCAN+rVV10": {"on_each_member's_sign": {"agree": 5, "disagree": 0}, "on_each_pair's_order": {"agree": 10, "disagree": 0}, "mean_difference": -0.144, "mean_absolute_difference_as_percent_of_the_mean_size": 11.0, "mean_absolute_difference_in_changes_between_members_as_percent_of_their_mean_size": 46.4}, "RPBE-D3 against r²SCAN+rVV10": {"on_each_member's_sign": {"agree": 5, "disagree": 0}, "on_each_pair's_order": {"agree": 10, "disagree": 0}, "mean_difference": 0.164, "mean_absolute_difference_as_percent_of_the_mean_size": 13.4, "mean_absolute_difference_in_changes_between_members_as_percent_of_their_mean_size": 63.7}, "HSE06-D3 against r²SCAN+rVV10": {"on_each_member's_sign": {"agree": 4, "disagree": 0}, "on_each_pair's_order": {"agree": 4, "disagree": 2}, "mean_difference": 0.627, "mean_absolute_difference_as_percent_of_the_mean_size": 32.3, "mean_absolute_difference_in_changes_between_members_as_percent_of_their_mean_size": 125.1}, "ωB97M-V against r²SCAN+rVV10": {"on_each_member's_sign": {"agree": 2, "disagree": 0}, "on_each_pair's_order": {"agree": 1, "disagree": 0}, "mean_difference": 0.11, "mean_absolute_difference_as_percent_of_the_mean_size": 5.9, "mean_absolute_difference_in_changes_between_members_as_percent_of_their_mean_size": 4.5}}}]}